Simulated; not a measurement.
{"material": "P6₃/mmc WSe₂(0001) on Pnma LaBO₃(011)", "family": "junctions of semiconductors and insulators", "design": {"substrate": "LaBO3", "film": "WSe2", "fit": 1}, "method": "One abrupt interface between two stoichiometric slabs in vacuum, at 0 K, with the film strained to the substrate. Indices are on the axes of each space group's standard setting. Each crystal was relaxed beforehand in r²SCAN+rVV10 in VASP. The learned potential PET-MAD ranked its faces and endings, and with D3 chose the arrangement, and but for magnetic metals and some other magnets set the film's thinning and inner displacements and each slab's far face, which DFT holds as they are. r²SCAN+rVV10 in our DFT code (PAW, 480 eV, dipole correction) relaxed up to 6 Å on each side of the interface, and the same atoms of each slab alone, for up to three pairs of endings. The values are those of the pair with the highest work of separation less the cost of its two cuts, which is the potential's less what the bare slabs gain in DFT. Band edges are those of the unstrained bulk crystals in HSE06, plus any spin–orbit shift from r²SCAN in VASP, lined up by the atoms' potentials in each slab's middle, and followed to the interface along any field there.", "check_against_measurements": {"summary": "The valence offsets were compared with published measurements on 103 pairs, whatever face was measured, and the conduction offsets on 40, many of them derived from measured gaps. They were 0.91 and 0.93 eV off (root mean square). Half of the valence offsets were within 0.38 eV, but 19 missed by over 1 eV, and the worst by 3.9 eV. Sorted afterwards, those with a face that is said to be made neutral by a partly filled plane, or with a warning of a field, did no better than predicting no change, and those with a gap of over 6 eV were about 1.2 eV off. The work and the dipole are unchecked. About a fifth of the library was added after this comparison: most of its magnets, ordered alloys and semimetals, every crystal of over 24 atoms, and those with Pr, Nd or a noble gas.", "properties": {"valence offset": {"bar": "missed, with a mean error in a change of 0.92 eV, against a bar of 0.35 and 1.76 for predicting no change", "least_change_taken_as_resolved": "0.95 eV"}, "conduction offset": {"bar": "missed, with a mean error in a change of 0.70 eV, against a bar of 0.35 and 1.42 for predicting no change", "least_change_taken_as_resolved": "0.95 eV"}}}, "warnings": ["Nothing tests how far the two crystals would react in time, or whether this interface could be grown. Other faces, endings or oxygen contents can give very different values."], "substrate": {"formula": "LaBO3", "space_group": "Pnma", "lattice_lengths_A": [5.806, 5.108, 8.235], "face": "(011)", "cells_in_the_ending": 1, "outer_planes_before_relaxing": "La₂O₂, O₄ at 0.7 Å, B₄ at 1.5 Å, O₄ at 2.2 Å", "on_the_relaxed_bare_face": "each element's outermost atom lies at a depth of 0.0 Å for O, 0.2 Å for La and 1.3 Å for B", "hse06_gap_eV": 6.73, "r2scan_rvv10_gap_without_spin_orbit_coupling_eV": 5.33, "spin_orbit_coupling_included": true, "bare_ionisation_energy_eV": 5.91, "bare_electron_affinity_eV": -0.82}, "film": {"formula": "WSe2", "space_group": "P6_3/mmc", "lattice_lengths_A": [3.299, 3.299, 13.083], "face": "(0001)", "cells_in_the_ending": 1, "outer_planes_before_relaxing": "Se, W at 1.7 Å", "on_the_relaxed_bare_face": "each element's outermost atom lies at a depth of 0.0 Å for Se and 1.7 Å for W", "note": "The lattice lengths are the unstrained crystal's, and the bare levels the strained film's.", "hse06_gap_eV": 1.42, "r2scan_rvv10_gap_without_spin_orbit_coupling_eV": 1.12, "spin_orbit_coupling_included": true, "bare_ionisation_energy_eV": 5.1, "bare_electron_affinity_eV": 3.69}, "fit": "6 cells of WSe₂(0001) on 1 of LaBO₃(011), with [1-100] along [100], in 56.3 Å² and 172 atoms; the film is strained by +1.6% and −2.1% in the plane and +0.5% along its normal", "values": {"valence_offset_eV": 0.98, "conduction_offset_eV": -4.34, "work_of_separation_J_per_m2": 0.4, "shortest_distance_across_A": 3.31, "interface_dipole_eV": 0.17, "alignment": "straddling (type I), with the lower conduction edge in WSe₂ and the higher valence edge in WSe₂"}, "standard_errors": {}, "definitions": {"valence_offset_eV": "The film's valence edge less the substrate's.", "conduction_offset_eV": "The film's conduction edge less the substrate's.", "work_of_separation_J_per_m2": "The energy to part the interface into two relaxed slabs, with the film still strained.", "shortest_distance_across_A": "The shortest distance between an atom of the substrate and one of the film.", "interface_dipole_eV": "How far joining raises the film's levels against the substrate's, from where a common vacuum level puts them."}, "search": ["the learned potential PET-MAD, with D3's dispersion, relaxed 32 placings, and has a work of separation of 0.51 J/m² for this one", "LaBO₃ ends, before relaxing and in one cell of its face, in La₂O₂, O₄ at 0.7 Å, B₄ at 1.5 Å, O₄ at 2.2 Å", "WSe₂ ends, before relaxing and in one cell of its face, in Se, W at 1.7 Å"], "other_endings": [], "bonding": "shortest distance across 3.31 Å (Se–O, the film's atom first); contacts within 1.17 times their covalent radii and 0.7 Å of both atoms' shortest: Se–La 7.1 per nm² at 3.38–3.45 Å", "structure": {"cell_A": [[5.806, 0.0, 0.0], [0.0, 9.691, 0.0], [0.0, 0.0, 60.48]], "symbols": "La La O O O O O O B B B B O O O O O O La La La La O O O O O O B B B B O O O O O O La La La La O O O O O O B B B B O O O O O O La La La La O O O O O O B B B B O O O O O O La La La La O O O O O O B B B B O O O O O O La La Se W Se Se W Se Se W Se Se W Se Se W Se Se W Se Se W Se Se W Se Se W Se Se W Se Se W Se Se W Se Se W Se Se W Se Se W Se Se W Se Se W Se Se W Se Se W Se Se W Se Se W Se Se W Se Se W Se Se W Se", "substrate_atoms": 100, "positions_from_the_learned_potential_A": [[1.47, 2.44, 7.33], [1.44, 7.29, 7.33], [0.73, 4.84, 7.15], [2.17, 9.68, 7.15], [3.38, 6.13, 7.89], [5.33, 1.28, 7.89], [3.38, 3.67, 7.92], [5.33, 8.51, 7.92], [3.38, 4.91, 8.51], [5.33, 0.06, 8.51], [2.36, 9.69, 8.5], [0.54, 4.84, 8.5], [2.37, 1.19, 9.2], [0.53, 6.04, 9.2], [2.34, 8.51, 9.23], [0.57, 3.67, 9.23], [5.26, 0.08, 9.91], [3.45, 4.93, 9.91], [4.33, 2.51, 10.0], [4.38, 7.36, 10.0], [1.51, 5.03, 11.43], [1.4, 0.19, 11.43], [0.53, 7.42, 11.57], [2.37, 2.58, 11.57], [3.48, 8.78, 12.13], [5.23, 3.93, 12.13], [3.41, 6.4, 12.21], [5.3, 1.55, 12.21], [3.39, 7.61, 12.85], [5.32, 2.77, 12.85], [2.42, 2.61, 12.94], [0.49, 7.46, 12.94], [2.39, 3.83, 13.58], [0.51, 8.67, 13.58], [2.33, 1.45, 13.66], [0.57, 6.29, 13.66], [5.3, 2.8, 14.22], [3.41, 7.65, 14.22], [4.32, 5.19, 14.35], [4.39, 0.35, 14.35], [1.49, 7.72, 15.78], [1.41, 2.88, 15.78], [0.51, 0.42, 15.91], [2.39, 5.27, 15.91], [3.48, 1.78, 16.47], [5.23, 6.62, 16.47], [3.41, 9.09, 16.55], [5.3, 4.24, 16.55], [3.39, 0.62, 17.19], [5.32, 5.46, 17.19], [2.42, 5.3, 17.28], [0.49, 0.46, 17.28], [2.39, 6.52, 17.93], [0.51, 1.68, 17.93], [2.33, 4.14, 18.01], [0.57, 8.99, 18.01], [5.3, 5.49, 18.56], [3.41, 0.65, 18.56], [4.32, 7.89, 18.69], [4.39, 3.04, 18.69], [1.49, 0.73, 20.12], [1.41, 5.57, 20.12], [0.51, 3.12, 20.25], [2.39, 7.96, 20.25], [3.48, 4.47, 20.81], [5.23, 9.32, 20.81], [3.41, 2.09, 20.89], [5.3, 6.94, 20.89], [3.39, 3.31, 21.53], [5.32, 8.15, 21.53], [2.42, 8.0, 21.63], [0.49, 3.15, 21.63], [2.39, 9.21, 22.27], [0.51, 4.37, 22.27], [2.33, 6.83, 22.35], [0.57, 1.99, 22.35], [5.28, 8.19, 22.9], [3.43, 3.34, 22.9], [4.3, 0.89, 23.06], [4.41, 5.74, 23.06], [1.47, 3.41, 24.51], [1.43, 8.26, 24.5], [0.54, 5.83, 24.59], [2.36, 0.99, 24.58], [3.48, 7.11, 25.18], [5.22, 2.26, 25.18], [3.41, 4.74, 25.23], [5.29, 9.59, 25.23], [3.44, 5.94, 25.93], [5.25, 1.1, 25.93], [2.41, 1.01, 25.99], [0.48, 5.86, 25.99], [2.4, 2.25, 26.56], [0.5, 7.1, 26.57], [2.42, 9.48, 26.6], [0.48, 4.64, 26.61], [5.06, 1.11, 27.27], [3.64, 5.95, 27.27], [4.32, 3.5, 27.18], [4.39, 8.34, 27.18], [4.6, 1.11, 53.33], [5.57, 9.18, 51.66], [4.59, 1.1, 50.0], [5.58, 9.19, 46.68], [4.6, 1.11, 45.01], [5.58, 9.19, 43.34], [4.61, 1.12, 40.1], [5.59, 9.19, 38.43], [4.61, 1.11, 36.77], [5.68, 9.19, 33.44], [4.69, 1.12, 31.78], [5.69, 9.2, 30.13], [4.6, 4.34, 53.33], [5.57, 2.72, 51.66], [4.59, 4.33, 50.0], [5.58, 2.73, 46.68], [4.6, 4.34, 45.01], [5.58, 2.73, 43.34], [4.61, 4.35, 40.1], [5.59, 2.73, 38.43], [4.61, 4.34, 36.77], [5.68, 2.74, 33.44], [4.7, 4.36, 31.78], [5.69, 2.73, 30.13], [1.7, 2.72, 53.33], [2.67, 1.11, 51.66], [1.69, 2.72, 50.0], [2.68, 1.11, 46.68], [1.7, 2.73, 45.01], [2.68, 1.11, 43.34], [1.71, 2.73, 40.1], [2.68, 1.12, 38.43], [1.71, 2.73, 36.77], [2.78, 1.12, 33.45], [1.81, 2.73, 31.78], [2.78, 1.12, 30.1], [4.6, 7.57, 53.33], [5.57, 5.95, 51.66], [4.59, 7.56, 50.0], [5.58, 5.96, 46.68], [4.6, 7.57, 45.01], [5.58, 5.96, 43.34], [4.61, 7.58, 40.1], [5.59, 5.96, 38.43], [4.61, 7.58, 36.77], [5.69, 5.97, 33.44], [4.7, 7.57, 31.78], [5.67, 5.97, 30.09], [1.7, 5.95, 53.33], [2.67, 4.34, 51.66], [1.69, 5.95, 50.0], [2.68, 4.34, 46.68], [1.7, 5.96, 45.01], [2.68, 4.34, 43.34], [1.71, 5.96, 40.1], [2.68, 4.35, 38.43], [1.71, 5.96, 36.77], [2.77, 4.35, 33.44], [1.79, 5.97, 31.77], [2.78, 4.35, 30.12], [1.7, 9.18, 53.33], [2.67, 7.57, 51.66], [1.69, 9.18, 50.0], [2.68, 7.57, 46.68], [1.7, 9.19, 45.01], [2.68, 7.58, 43.34], [1.71, 9.19, 40.1], [2.68, 7.58, 38.43], [1.71, 9.19, 36.77], [2.77, 7.58, 33.44], [1.81, 9.2, 31.78], [2.77, 7.59, 30.11]], "relaxed_positions_A": [[1.47, 2.44, 7.33], [1.44, 7.29, 7.33], [0.73, 4.84, 7.15], [2.17, 9.68, 7.15], [3.38, 6.13, 7.89], [5.33, 1.28, 7.89], [3.38, 3.67, 7.92], [5.33, 8.51, 7.92], [3.38, 4.91, 8.51], [5.33, 0.06, 8.51], [2.36, 9.69, 8.5], [0.54, 4.84, 8.5], [2.37, 1.19, 9.2], [0.53, 6.04, 9.2], [2.34, 8.51, 9.23], [0.57, 3.67, 9.23], [5.26, 0.08, 9.91], [3.45, 4.93, 9.91], [4.33, 2.51, 10.0], [4.38, 7.36, 10.0], [1.51, 5.03, 11.43], [1.4, 0.19, 11.43], [0.53, 7.42, 11.57], [2.37, 2.58, 11.57], [3.48, 8.78, 12.13], [5.23, 3.93, 12.13], [3.41, 6.4, 12.21], [5.3, 1.55, 12.21], [3.39, 7.61, 12.85], [5.32, 2.77, 12.85], [2.42, 2.61, 12.94], [0.49, 7.46, 12.94], [2.39, 3.83, 13.58], [0.51, 8.67, 13.58], [2.33, 1.45, 13.66], [0.57, 6.29, 13.66], [5.3, 2.8, 14.22], [3.41, 7.65, 14.22], [4.32, 5.19, 14.35], [4.39, 0.35, 14.35], [1.49, 7.72, 15.78], [1.41, 2.88, 15.78], [0.51, 0.42, 15.91], [2.39, 5.27, 15.91], [3.48, 1.78, 16.47], [5.23, 6.62, 16.47], [3.41, 9.09, 16.55], [5.3, 4.24, 16.55], [3.39, 0.62, 17.19], [5.32, 5.46, 17.19], [2.42, 5.3, 17.28], [0.49, 0.46, 17.28], [2.39, 6.52, 17.93], [0.51, 1.68, 17.93], [2.33, 4.14, 18.01], [0.57, 8.99, 18.01], [5.3, 5.49, 18.56], [3.41, 0.65, 18.56], [4.32, 7.89, 18.69], [4.39, 3.04, 18.69], [1.49, 0.73, 20.12], [1.41, 5.57, 20.12], [0.51, 3.12, 20.25], [2.39, 7.96, 20.25], [3.48, 4.47, 20.81], [5.23, 9.32, 20.81], [3.41, 2.09, 20.89], [5.3, 6.94, 20.89], [3.39, 3.31, 21.53], [5.32, 8.15, 21.53], [2.42, 8.0, 21.63], [0.49, 3.15, 21.63], [2.39, 9.21, 22.27], [0.51, 4.37, 22.27], [2.33, 6.83, 22.35], [0.57, 1.99, 22.35], [5.28, 8.19, 22.9], [3.43, 3.34, 22.9], [4.29, 0.89, 23.03], [4.41, 5.73, 23.03], [1.47, 3.4, 24.48], [1.43, 8.25, 24.48], [0.53, 5.82, 24.6], [2.37, 0.97, 24.6], [3.48, 7.11, 25.19], [5.22, 2.26, 25.19], [3.41, 4.75, 25.23], [5.29, 9.59, 25.23], [3.44, 5.94, 25.93], [5.25, 1.09, 25.93], [2.4, 1.0, 26.0], [0.5, 5.85, 26.0], [2.38, 2.25, 26.58], [0.51, 7.09, 26.58], [2.4, 9.48, 26.64], [0.5, 4.64, 26.63], [5.07, 1.1, 27.28], [3.62, 5.95, 27.28], [4.32, 3.49, 27.12], [4.38, 8.34, 27.12], [4.68, 1.11, 53.23], [5.65, 9.19, 51.57], [4.67, 1.11, 49.9], [5.66, 9.19, 46.58], [4.68, 1.12, 44.91], [5.66, 9.2, 43.25], [4.69, 1.12, 40.01], [5.67, 9.2, 38.34], [4.69, 1.12, 36.67], [5.7, 9.19, 33.42], [4.7, 1.12, 31.76], [5.71, 9.2, 30.11], [4.68, 4.34, 53.23], [5.65, 2.73, 51.57], [4.67, 4.34, 49.9], [5.66, 2.73, 46.58], [4.68, 4.35, 44.91], [5.66, 2.73, 43.25], [4.69, 4.35, 40.01], [5.67, 2.73, 38.34], [4.69, 4.35, 36.67], [5.69, 2.74, 33.42], [4.72, 4.36, 31.76], [5.7, 2.73, 30.1], [1.77, 2.73, 53.23], [2.75, 1.11, 51.57], [1.77, 2.72, 49.9], [2.76, 1.12, 46.58], [1.78, 2.73, 44.91], [2.76, 1.12, 43.25], [1.79, 2.74, 40.01], [2.76, 1.12, 38.34], [1.79, 2.73, 36.67], [2.79, 1.12, 33.44], [1.82, 2.72, 31.76], [2.8, 1.12, 30.07], [4.68, 7.57, 53.23], [5.65, 5.96, 51.57], [4.67, 7.57, 49.9], [5.66, 5.96, 46.58], [4.68, 7.58, 44.91], [5.66, 5.96, 43.25], [4.69, 7.58, 40.01], [5.67, 5.97, 38.34], [4.69, 7.58, 36.67], [5.7, 5.96, 33.43], [4.72, 7.57, 31.76], [5.69, 5.96, 30.07], [1.77, 5.96, 53.23], [2.75, 4.34, 51.57], [1.77, 5.95, 49.9], [2.76, 4.35, 46.58], [1.78, 5.96, 44.91], [2.76, 4.35, 43.25], [1.79, 5.97, 40.01], [2.76, 4.35, 38.34], [1.79, 5.96, 36.67], [2.79, 4.35, 33.42], [1.8, 5.96, 31.75], [2.78, 4.34, 30.09], [1.77, 9.19, 53.23], [2.75, 7.57, 51.57], [1.77, 9.18, 49.9], [2.76, 7.58, 46.58], [1.78, 9.19, 44.91], [2.76, 7.58, 43.25], [1.79, 9.2, 40.01], [2.76, 7.58, 38.34], [1.79, 9.19, 36.67], [2.79, 7.58, 33.42], [1.82, 9.2, 31.76], [2.78, 7.59, 30.09]], "largest_force_eV_per_A": 0.074}, "run_times": ["structure search with the learned potential PET-MAD and D3 (172 atoms): 336 s on 16 vCPUs (AMD EPYC).", "r²SCAN+rVV10 potentials and edges of a bulk crystal in our DFT code, 2 runs (6 to 20 atoms): 6 to 9 s each on 16 vCPUs (AMD EPYC).", "HSE06 band edges of a bulk crystal in our DFT code, 2 runs (6 to 20 atoms): 14 to 15 s each on 16 vCPUs (AMD EPYC).", "r²SCAN+rVV10 relaxation of a slab in our DFT code, 3 runs (72 to 172 atoms): 62 to 682 s each on 16 vCPUs (AMD EPYC, Intel Xeon).", "r²SCAN+rVV10 single point of a slab in our DFT code, 3 runs (72 to 172 atoms): 24 to 536 s each on 16 vCPUs (AMD EPYC, Intel Xeon)."]}